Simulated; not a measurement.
{"property": "segregation of a dopant, solute or vacancy to a planar fault", "host": "Nb", "host_structure": "bcc", "fault": "coherent twin boundary on (1 1 2)", "guest": "Sc on a site of Nb", "series": ["Guests on sites of Nb at the coherent twin boundary on (1 1 2) in bcc Nb"], "definition": "A segregation energy is that of the cell with the guest at a site, less that with it at the reference, 8.8 Å from the fault's middle. A negative one means that the fault binds the guest. The crystal is mirrored across the boundary. As the clean fault relaxed, its two sides moved 0.5 Å sideways from the ideal structure's.", "method": "r²SCAN, with plane waves and PAW, in a fixed periodic cell of 156 sites, in which the faults lie 18 Å apart and the guest 9.3 Å from its images. The learned potential PET-MAD, which knows no charge, relaxed 15 starts, with the guest or its neighbours pushed off each site. r²SCAN relaxed every atom, from each ideal site, keeping each start's symmetry, with each grain's centre held sideways. The plane waves faded out smoothly about a cutoff of 330 eV, with Gaussian smearing of 0.2 eV, and energies are taken to zero width. It was relaxed on 4×4×1 k-points, and its energy is on 7×6×2 (generalised). The DFT code's search for lower electronic states ran on each final structure, on the coarser mesh, and included magnetic ones. PBEsol and RPBE repeated the main sites as single points on r²SCAN's structures, at 300 and 300 eV. The structures were scaled by 0.991 for PBEsol and 1.008 for RPBE, which brings the pure host to that functional's own volume. There is no spin–orbit coupling, and no vibration or temperature. Neighbours are listed out to 3.49 Å, or to 1.22 times the nearest one's distance if that is more.", "known_errors": "These segregation energies haven't been checked against measurements. Wider or longer cells, or denser k-meshes, moved the energies of ten substitutional solutes in nonmagnetic elemental metals by 0.005 eV (5%) on average, and at most by 0.02. Larger cells weren't tried in compounds. A search with three times the starts and no symmetry changed one of 13 cases drawn at random, none of them an interstitial, by over 0.01 eV. That was Ni in TiN, by 0.06, which can leave its site in several directions. A metal's expansion is an estimate, corrected by the finer mesh's stress and a guessed stiffness, and can differ by 0.05 Å from its relaxed structure's.", "doubts": ["Some of these results are doubtful; see the notes after them."], "segregation_energy_on_the_site_nearest_the_fault's_middle_eV": {"r2SCAN": -0.153, "PBEsol": -0.174, "RPBE": -0.159}, "agreement": "The methods agree on the sign. They span 0.021, or 13% of their mean size.", "sites": [{"height_ang": -0.68, "segregation_energy_eV": {"r2SCAN": -0.153, "PBEsol": -0.174, "RPBE": -0.159}, "r2SCAN": {"without_the_guest": {"neighbours_ang": "1 Nb at 2.805, 2 Nb at 2.842, 2 Nb at 2.861, 1 Nb at 2.908, 4 Nb at 3.060, 1 Nb at 3.242, 2 Nb at 3.380", "bader_charge_e": 0.01}, "neighbours_ang": "1 Nb at 2.874, 2 Nb at 2.902, 1 Nb at 2.935, 1 Nb at 2.944, 1 Nb at 2.953, 2 Nb at 3.076, 2 Nb at 3.081, 1 Nb at 3.243, 2 Nb at 3.366", "move_off_the_site_ang": 0.01, "bader_charge_e": 1.28, "segregation_on_the_coarser_mesh_eV": -0.15}}, {"height_ang": -2.06, "segregation_energy_eV": {"r2SCAN": -0.064, "PBEsol": -0.065, "RPBE": -0.056}, "r2SCAN": {"without_the_guest": {"neighbours_ang": "1 Nb at 2.805, 1 Nb at 2.829, 4 Nb at 2.844, 2 Nb at 2.861, 1 Nb at 3.287, 2 Nb at 3.299, 2 Nb at 3.380", "bader_charge_e": -0.03}, "neighbours_ang": "1 Nb at 2.882, 2 Nb at 2.905, 2 Nb at 2.915, 1 Nb at 2.920, 1 Nb at 2.929, 1 Nb at 2.950, 1 Nb at 3.255, 2 Nb at 3.287, 2 Nb at 3.364", "move_off_the_site_ang": 0.05, "bader_charge_e": 1.26, "segregation_on_the_coarser_mesh_eV": -0.07}}, {"height_ang": -3.38, "segregation_energy_eV": {"r2SCAN": 0.006}, "r2SCAN": {"without_the_guest": {"neighbours_ang": "2 Nb at 2.846, 1 Nb at 2.851, 2 Nb at 2.861, 2 Nb at 2.866, 1 Nb at 2.908, 1 Nb at 3.242, 2 Nb at 3.289, 2 Nb at 3.299, 1 Nb at 3.320", "bader_charge_e": 0.02}, "neighbours_ang": "3 Nb at 2.908, 1 Nb at 2.927, 2 Nb at 2.935, 1 Nb at 2.944, 1 Nb at 2.981, 1 Nb at 3.234, 2 Nb at 3.256, 2 Nb at 3.287, 1 Nb at 3.317", "move_off_the_site_ang": 0.03, "bader_charge_e": 1.29, "segregation_on_the_coarser_mesh_eV": 0.007}}, {"height_ang": -7.44, "segregation_energy_eV": {"r2SCAN": -0.042}, "r2SCAN": {"without_the_guest": {"neighbours_ang": "5 Nb at 2.859, 3 Nb at 2.866, 1 Nb at 3.295, 4 Nb at 3.304, 1 Nb at 3.319", "bader_charge_e": 0.0}, "neighbours_ang": "5 Nb at 2.931, 2 Nb at 2.936, 1 Nb at 2.947, 2 Nb at 3.277, 3 Nb at 3.296, 1 Nb at 3.307", "move_off_the_site_ang": 0.02, "bader_charge_e": 1.29, "segregation_on_the_coarser_mesh_eV": -0.049}}, {"height_ang": -8.78, "role": "the reference", "stands_at_eV": 0.0, "r2SCAN": {"without_the_guest": {"neighbours_ang": "8 Nb at 2.861, 6 Nb at 3.305", "bader_charge_e": 0.0}, "neighbours_ang": "6 Nb at 2.928, 2 Nb at 2.943, 4 Nb at 3.289, 2 Nb at 3.294", "move_off_the_site_ang": 0.0, "bader_charge_e": 1.29}}], "relaxation_volume_at_the_reference_from_the_cell's_pressure_r2SCAN_ang3": 3.9, "clean_fault_r2SCAN": {"energy_mJ_per_m2": 239, "expansion_along_the_normal_ang": 0.03, "volume_for_each_site_ang3": 18.06}, "perfect_crystal_r2SCAN": {"space_group": "Im-3m (229)", "unstrained_cell_to_which_the_indices_refer": {"a_ang": 3.304, "b_ang": 3.304, "c_ang": 3.304, "alpha": 90.0, "beta": 90.0, "gamma": 90.0}, "bulk_modulus_at_fixed_shape_and_sites_GPa": 174}, "structures_r2SCAN": {"about": "The atoms are those nearest the guest, in Å from it, with z along the fault's normal.", "cell_ang": [[0.0, -9.344, 0.0], [8.583, 4.672, 0.0], [0.0, 0.0, 35.13]], "at_a_height_of_-0.68_ang": ["Sc 0.000 0.000 0.000", "Nb -0.597 0.000 2.812", "Nb 0.880 -2.374 -1.419", "Nb 0.880 2.374 -1.419", "Nb -2.935 0.000 -0.011", "Nb 2.944 0.000 0.025", "Nb -1.090 0.000 -2.745", "Nb 1.460 -2.344 1.354", "Nb 1.460 2.344 1.354", "Nb -1.446 2.333 1.398", "Nb -1.446 -2.333 1.398", "Nb 1.801 0.000 -2.697", "Nb -2.007 2.327 -1.373", "Nb -2.007 -2.327 -1.373", "Nb 2.292 0.000 2.760", "Nb -3.450 0.000 2.757", "Nb 3.714 -2.338 -1.384", "Nb 3.714 2.338 -1.384", "Nb 0.010 4.672 -0.007", "Nb -0.105 -2.339 -4.063", "Nb -0.105 2.339 -4.063", "Nb 0.358 -2.334 4.083", "Nb 0.358 2.334 4.083", "Nb -3.930 0.000 -2.716", "Nb -4.285 2.331 1.381", "Nb -4.285 -2.331 1.381"], "at_the_reference": ["Sc 0.000 0.000 0.000", "Nb 0.970 -2.391 -1.381", "Nb -0.970 2.391 1.381", "Nb 0.970 2.391 -1.381", "Nb -0.970 -2.391 1.381", "Nb 2.931 0.000 0.000", "Nb -2.931 0.000 0.000", "Nb 0.973 0.000 2.777", "Nb -0.973 0.000 -2.777", "Nb 1.905 -2.317 1.347", "Nb -1.905 2.317 -1.347", "Nb 1.905 2.317 1.347", "Nb -1.905 -2.317 -1.347", "Nb 1.901 0.000 -2.690", "Nb -1.901 0.000 2.690", "Nb 0.000 4.672 0.000", "Nb -3.821 2.334 1.349", "Nb 3.821 -2.334 -1.349", "Nb -3.821 -2.334 1.349", "Nb 3.821 2.334 -1.349", "Nb 3.818 0.000 2.709", "Nb -3.818 0.000 -2.709", "Nb 0.004 -2.338 4.074", "Nb -0.004 -2.338 -4.074", "Nb 0.004 2.338 4.074", "Nb -0.004 2.338 -4.074"]}, "notes_on_the_results": {"doubts": ["The two farthest sites differ by 0.042 eV, or 27% of the largest energy near the fault, so the reference is that uncertain."]}, "run_times": ["r²SCAN relaxation of the perfect crystal, in the DFT code (1 atoms): 10 s on 8 vCPUs (AMD EPYC).", "a search of a boundary's structures on the learned potential PET-MAD (26 atoms): 52 s on 16 vCPUs (AMD EPYC).", "r²SCAN relaxation of a fault, with single points of it and of the perfect crystal, in the DFT code (26 atoms): 2,596 s on 16 vCPUs (Intel Xeon).", "a search of a guest's sites and forms on the learned potential PET-MAD (156 atoms): 42 s on 16 vCPUs (AMD EPYC).", "r²SCAN runs of the wide cell without a guest, in the DFT code, 2 runs (156 atoms): 232 to 1,792 s each on 16 vCPUs (AMD EPYC 9755, Intel Xeon).", "r²SCAN relaxation and single point of a guest at one site, in the DFT code, 5 runs (156 atoms): 1,222 to 2,959 s each on 32 vCPUs (AMD EPYC, AMD EPYC 9755, Intel Xeon).", "PBEsol search for the perfect crystal's volume, in the DFT code (1 atoms): 4 s on 8 vCPUs (AMD EPYC).", "PBEsol single points on r²SCAN's structures, in the DFT code, 3 runs (156 atoms): 955 to 3,053 s each on 16 vCPUs (AMD EPYC, Intel Xeon).", "RPBE search for the perfect crystal's volume, in the DFT code (1 atoms): 4 s on 8 vCPUs (AMD EPYC).", "RPBE single points on r²SCAN's structures, in the DFT code, 3 runs (156 atoms): 944 to 2,983 s each on 16 vCPUs (Intel Xeon, Intel Xeon 6975P-C)."]}